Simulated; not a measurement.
{"what": "the Hf 4f XPS line, atom by atom", "series": ["the Hf 4f line in this stack, by the atom's bonds and depth, with typical atoms of the commonest and the most unlike bondings", "the core lines of amorphous HfO₂ on monolayer MoS₂ and of stacks of the same bonding, by the sheet's metal", "the Hf 4f line of Hf in each bonding at an interface, from that of the amorphous HfO₂ there, by the stack"], "stack": "amorphous HfO₂ on monolayer MoS₂", "model": "The clean cell has 198 atoms and is 12.7 × 11.0 Å in the plane. It repeats 6 Å of monolayer MoS₂ and 13 Å of amorphous HfO₂, with no vacuum. The periodic stack alternates unstrained monolayer MoS₂ with amorphous HfO₂, whose outermost O atoms are 11 Å apart, across van der Waals gaps. One S atom has a weak bond of 2.9 Å to an exposed Hf. The oxide's faces have 2.9 hydroxyl groups per nm². The oxide was melted and quenched alone, between flat walls, on the learned potential NEP89, and then annealed on the learned potential PET-MAD, while a restraint kept the film from polarising along the normal. This one was chosen from 8 that r²SCAN+rVV10 relaxed, by their energies, gaps, built-in fields and odd coordinations. r²SCAN+rVV10 aged it by keeping whichever of 252 local disturbances lowered it without ordering the glass further, and relaxed its atoms and its period. It is one model of many possible local structures.", "method": "XPS binding energies by ΔSCF in VASP 6.6.1, with plane waves to 420 eV and PAW potentials, in the screened hybrid HSE06, the meta-GGA r²SCAN and the GGA PBEsol, each self-consistent. A binding energy is the total energy with one core electron taken from one atom, less the ground state's, with the atoms held. The valence electrons relax about the hole. The hole is spherical and has no spin, and the other core electrons are frozen, so there are no multiplets, spin–orbit splittings, satellites or widths. The structures were relaxed beforehand in our DFT code's HSE06 with D3(BJ). The runs have the one k-point (¼, ¼, ¼). The electron leaves the cell, and the hole's periodic images are removed by this study's own solution of Komsa and Pasquarello's model, with the layers' calculated optical permittivities. That leaves a lone hole at its nearest interface, with the thick layer on each side going on for ever, and with any layer of under 8.5 Å between them as it is. No layer has free carriers. That model has 0.9 Å of vacuum on each side of the monolayer, which best fitted the calculated potential about holes in such stacks. The PAW files are H, Hf_sv_GW, Mo_sv, O and S_GW. VASP's warning from BRMIX comes once, as a charged cell's run starts from neutral atoms' densities, and is harmless there. Where mixing didn't settle, a run went on by direct minimisation, and any error from FEXCP is that first try's.", "known_errors": "Against measurements, this study's HSE06 values (r²SCAN's at metals) were off on average by 0.32 eV (28.4%) in 55 shifts of atoms at interfaces or defects (with the right sign in 50 of the 51 of 0.3 eV or more), 0.33 eV (12.1%) in 16 shifts between layers (with the right sign in 16 of the 16 of 0.3 eV or more) and 0.42 eV (42% of a typical shift of 1 eV) in 38 lines counted from another element's or from a metal's Fermi level. Our marks are 25% with nine right signs in ten for each of the first two groups, and 0.5 eV for the third. By those, the first misses. Without GeO₂'s values, whose miss led us to change Ge's PAW file, the first group was 0.29 eV (26.6%) off, and the first misses. 49 more measured values have no calculated one. A measured peak's assignment to a bonding is itself often inferred, and some were measured on another shell, as Ga's and Ge's 3d. As a test of the frozen core, HSE06's shifts between gas molecules were set against all-electron ΔSCF in PySCF: Hf 4f was, on average over 3 shifts, 0.29 eV (21%) too large. In r²SCAN, a cell of twice the area moved six shifts in three clean stacks by up to 0.04 eV (4% of a shift of 1 eV), and a 4 × 4 mesh of k-points by up to 0.01. A shift between two layers includes this model's interface dipole. Its error can only be judged from the band offsets, which have the functional's own error too.", "conventions": "A shift is positive where the binding energy is higher, and counts from a layer's mean line in the clean stack: Hf 4f from that of the amorphous HfO₂. A mean line is that of the layer's regular inner atoms, with their mean initial state and the mean screening of up to three of them. A shift's initial-state part is that of the core's Kohn–Sham level in the ground state, and its final-state part is the rest, which comes from how the hole is screened. Each binding energy is calculated as a difference from the same line in a gas. A shift uses no measured value. The valence edge of monolayer MoS₂ is the lone sheet's, at the layer's middle in the clean stack, in each functional's own bands, and a crystal's includes spin–orbit coupling. Its distance from this cell's last filled level is our DFT code's, with r²SCAN's for PBEsol. A measurement from the Fermi level is higher by that level's height over the edge. An IAO charge is an atom's charge in our DFT code's intrinsic atomic orbitals, in HSE06, without the hole. Atoms keep their numbers in the clean stack. A depth counts from the plane that divides two layers, which an interface's own atoms can lie on either side of. Interface 1 is monolayer MoS₂ under amorphous HfO₂. Interface 2 is monolayer MoS₂ over amorphous HfO₂.", "mean_lines": [{"line": "Hf 4f", "layer": "amorphous HfO₂", "inner_atoms": 26, "of_which_a_hole_counts_in_the_mean": 3, "shift_eV": "the zero", "Hf 4f binding energy from the valence edge of monolayer MoS₂, less that of gaseous HfF₄ from the vacuum, eV": {"HSE06": -10.77, "r²SCAN": -10.34, "PBEsol": -10.14}, "standard_deviation_of_their_initial_state_shifts_in_PBEsol_eV": 0.25, "slope_of_the_layer's_initial_state_shifts_along_z_in_PBEsol_eV_per_nm": 0.07, "part of the line that is screening by the other layers, in the continuum model, eV": 0.0}], "atoms_with_a_hole": [{"atom": "Hf70", "place": "1.4 Å into the amorphous HfO₂ from interface 1", "bonds_angstrom": {"O128": 1.93, "O127": 1.939, "O126": 1.973, "O137": 2.113, "O155": 2.424, "S30": 2.925}, "iao_charge": 1.49, "Hf 4f shift, eV": {"HSE06": -0.16, "r²SCAN": -0.17, "PBEsol": -0.17}, "parts_of_PBEsol's_shift_eV": {"initial_state": -0.14, "final_state": -0.03}}, {"atom": "Hf69", "place": "2.2 Å into the amorphous HfO₂ from interface 1", "bonds_angstrom": {"O160": 1.963, "O129": 2.036, "O190": 2.126, "O178": 2.15, "O124": 2.157, "O166": 2.337}, "iao_charge": 1.56, "Hf 4f shift, eV": {"HSE06": -0.24, "r²SCAN": -0.24, "PBEsol": -0.2}, "parts_of_PBEsol's_shift_eV": {"initial_state": -0.17, "final_state": -0.03}}, {"atom": "Hf86", "place": "5.7 Å into the amorphous HfO₂ from interface 1", "bonds_angstrom": {"O130": 1.922, "O129": 2.018, "O145": 2.063, "O118": 2.082, "O105": 2.088, "O116": 2.423}, "iao_charge": 1.51, "Hf 4f shift, eV": {"HSE06": -0.3, "r²SCAN": -0.29, "PBEsol": -0.27}, "parts_of_PBEsol's_shift_eV": {"initial_state": -0.33, "final_state": 0.06}}, {"atom": "Hf54", "place": "6.6 Å into the amorphous HfO₂ from interface 1", "bonds_angstrom": {"O188": 1.929, "O102": 1.984, "O169": 2.065, "O112": 2.165, "O134": 2.183, "O172": 2.259}, "iao_charge": 1.54, "Hf 4f shift, eV": {"HSE06": 0.09, "r²SCAN": 0.07, "PBEsol": 0.08}, "parts_of_PBEsol's_shift_eV": {"initial_state": 0.04, "final_state": 0.04}}, {"atom": "Hf65", "place": "5.6 Å into the amorphous HfO₂ from interface 2", "bonds_angstrom": {"O171": 2.063, "O117": 2.064, "O174": 2.142, "O123": 2.186, "O107": 2.198, "O151": 2.239, "O186": 2.299, "O182": 2.304}, "iao_charge": 1.53, "Hf 4f shift, eV": {"HSE06": 0.03, "r²SCAN": 0.05, "PBEsol": 0.04}, "parts_of_PBEsol's_shift_eV": {"initial_state": 0.07, "final_state": -0.03}}, {"atom": "Hf91", "place": "5.5 Å into the amorphous HfO₂ from interface 2", "bonds_angstrom": {"O186": 2.092, "O175": 2.114, "O108": 2.115, "O184": 2.141, "O119": 2.163, "O133": 2.179, "O123": 2.319}, "iao_charge": 1.56, "Hf 4f shift, eV": {"HSE06": 0.32, "r²SCAN": 0.32, "PBEsol": 0.3}, "parts_of_PBEsol's_shift_eV": {"initial_state": 0.34, "final_state": -0.04}}, {"atom": "Hf82", "place": "2.3 Å into the amorphous HfO₂ from interface 2", "bonds_angstrom": {"O146": 2.032, "O103": 2.041, "O142": 2.103, "O131": 2.222, "O136": 2.279, "O189": 2.281, "O125": 2.303}, "iao_charge": 1.57, "Hf 4f shift, eV": {"HSE06": 0.08, "r²SCAN": 0.07, "PBEsol": 0.06}, "parts_of_PBEsol's_shift_eV": {"initial_state": 0.12, "final_state": -0.06}}, {"atom": "Hf62", "place": "2.1 Å into the amorphous HfO₂ from interface 2", "bonds_angstrom": {"O156": 1.988, "O114": 1.99, "O173": 1.993, "O131": 2.077, "O125": 2.127}, "iao_charge": 1.54, "Hf 4f shift, eV": {"HSE06": -0.38, "r²SCAN": -0.38, "PBEsol": -0.34}, "parts_of_PBEsol's_shift_eV": {"initial_state": -0.37, "final_state": 0.03}}], "agreement_of_the_functionals_on_those_shifts": {"margin": 0.1, "all methods": {"on_each_atom's_sign": {"agree": 5, "disagree": 0, "too_close_to_tell": 3}, "on_each_pair's_order": {"agree": 21, "disagree": 0, "too_close_to_tell": 7}}, "r²SCAN against HSE06": {"on_each_atom's_sign": {"agree": 5, "disagree": 0, "too_close_to_tell": 3}, "on_each_pair's_order": {"agree": 22, "disagree": 0, "too_close_to_tell": 6}, "mean_difference": -0.00125, "mean_absolute_difference_as_percent_of_the_mean_size": 4.4, "mean_absolute_difference_in_changes_between_atoms_as_percent_of_their_mean_size": 5.1}, "PBEsol against HSE06": {"on_each_atom's_sign": {"agree": 5, "disagree": 0, "too_close_to_tell": 3}, "on_each_pair's_order": {"agree": 21, "disagree": 0, "too_close_to_tell": 7}, "mean_difference": 0.0075, "mean_absolute_difference_as_percent_of_the_mean_size": 11.2, "mean_absolute_difference_in_changes_between_atoms_as_percent_of_their_mean_size": 10.8}}, "PBEsol's initial-state shifts of all the Hf atoms, with no hole": [{"layer": "amorphous HfO₂", "bonded_to": "five O", "atoms": 2, "mean_eV": -0.28, "range_eV": [-0.37, -0.18]}, {"layer": "amorphous HfO₂", "bonded_to": "six O", "atoms": 20, "mean_eV": -0.13, "range_eV": [-0.84, 0.38]}, {"layer": "amorphous HfO₂", "bonded_to": "seven O", "atoms": 22, "mean_eV": 0.05, "range_eV": [-0.45, 0.49]}, {"layer": "amorphous HfO₂", "bonded_to": "eight O", "atoms": 1, "mean_eV": 0.07}, {"layer": "amorphous HfO₂", "bonded_to": "five O and one S", "atoms": 1, "mean_eV": -0.14}], "median minutes for one hole on 32 CPUs, with each functional starting from the last one's orbitals": {"PBEsol": 3.2, "r²SCAN": 4.6, "HSE06": 25.4}, "run_times": ["single points of the ground state in VASP, in PBEsol, then r²SCAN, then HSE06 (198 atoms): 3,165 s on 32 vCPUs (AMD EPYC).", "single points with a core hole in VASP, in PBEsol, then r²SCAN, then HSE06, 8 runs (198 atoms): 1,516 to 2,657 s each on 32 vCPUs (AMD EPYC)."]}